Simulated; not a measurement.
{"formula": "YIrC", "space_group": "P4_2/mmc", "property": "Bader charges", "method": {"name": "r²SCAN, with Bader's analysis of the density", "program": "our DFT code", "known_error": "In our tests on over 100 crystals, our DFT code's and VASP's mean charges of an element differed by 0.01 e in the median, and by about 0.3 e at most, in perchlorates, where our DFT code's match a calculation with all the electrons."}, "notes": ["A Bader charge is not an oxidation state: in a salt it's usually smaller, and in an alloy it also counts how the atoms share the space.", "Our own script averages the atoms' charges, and gives any maximum of the density on a bond between two like atoms of a non-metal or metalloid to those atoms.", "Electrons between the atoms, as in an electride, count as an atom's unless the density has a maximum there.", "The values leave out spin–orbit coupling."], "caution": "The crystal's structure or ground state is in some doubt; see the notes after the results.", "structure": {"cell": {"a": 3.824, "c": 6.79}, "sites": [["Y", "2e", 0, 0, 0.25], ["Ir", "2b", 0.5, 0.5, 0], ["C", "2c", 0, 0.5, 0]], "relaxed_in": "r²SCAN", "starting_structure": "a guess, made by putting other elements into another crystal's structure, and relaxing or resizing it with learned potentials"}, "values": {"mean_charges_e": {"Y": 1.9, "Ir": -0.51, "C": -1.39}, "mean_basin_volumes_Å3": {"Y": 13.9, "Ir": 23.6, "C": 12.1}}, "ground_state": {"method": "r²SCAN", "program": "our DFT code", "energy_above_hull_meV_per_atom": 21, "magnetic_order": "ferromagnetic", "kind_of_order_is_decided_in_this_method": false}, "notes_on_the_results": {"notes": ["The remaining notes are on the crystal's structure and ground state.", "The magnetic order is undecided, since the lowest states are too close to rank with confidence. DFT often gives a metal weak moments that the real one lacks, so this one's may not be real."]}, "run_times": {"this_property": ["Our DFT code, r²SCAN single point with Bader charges (6 atoms, 810 k-points, spin-polarised): 32 s on 4 vCPUs (AMD EPYC)."]}}